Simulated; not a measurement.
{"material": "amorphous Si₅₁Mg₄₀Ta₉ oxide", "family": "silicate, aluminate and oxynitride glasses", "design": {"Al": 0, "Mg": 40, "Sr": 0, "La": 0, "Y": 0, "Sc": 0, "Ta": 9, "Ti": 0, "nitrogen": 0}, "nominal_atomic_percent": {"Si": 19.28, "Mg": 15.12, "Ta": 3.4, "O": 62.19}, "method": "One small cell of this glass, which a learned potential quenched from the melt. r²SCAN in the DFT code relaxed the atoms without spin, in a cell whose volume the potential had set, and HSE06 was run on the result. A gap lies between a cell's highest filled and lowest empty levels at Γ, so tail and defect states count. The formation energy is from the elements' crystals and O₂ and N₂ molecules, with no correction. The quench is many orders of magnitude faster than any real melt's, and the glass has no hydrogen or pores, so a deposited film may be denser or lighter. This composition may crystallise or unmix when it is really melted.", "check_against_measurements": "None of these values has been checked against measurements.", "atoms_in_the_cell": {"Mg": 12, "O": 49, "Si": 16, "Ta": 2}, "shows_crystalline_order": false, "formation_energy_ev_per_atom": -2.91, "r2scan_gap_ev": 3.884, "hse06_gap_ev": 5.033, "relaxation": {"converged": true, "steps": 7, "energy_change_ev": -0.132, "largest_force_left_ev_per_angstrom": 0.034}, "structure_from_the_learned_potential": {"cubic_cell_side_angstrom": 10.155, "positions_angstrom": {"Mg": [[6.418, 8.908, 5.115], [3.268, 4.029, 3.29], [8.565, 5.166, 7.477], [5.005, 6.136, 4.134], [0.764, 6.406, 9.472], [5.471, 4.471, 7.289], [5.084, 2.296, 4.74], [8.98, 9.589, 6.793], [8.335, 1.018, 3.713], [3.579, 2.99, 9.273], [0.336, 7.0, 5.05], [9.753, 5.538, 1.836]], "O": [[1.103, 8.454, 9.365], [3.617, 0.38, 2.291], [3.709, 10.033, 9.773], [0.847, 0.654, 0.499], [6.813, 5.957, 7.757], [8.956, 5.908, 5.744], [8.316, 0.962, 5.713], [7.501, 1.91, 0.088], [2.685, 9.33, 7.305], [2.361, 8.203, 2.594], [5.593, 3.666, 9.109], [5.027, 7.984, 8.138], [9.03, 6.398, 0.208], [7.855, 4.667, 3.553], [10.039, 1.521, 2.975], [7.339, 8.086, 9.274], [9.308, 0.164, 8.767], [6.771, 2.178, 3.383], [1.59, 2.969, 9.495], [6.429, 3.027, 6.21], [7.324, 9.505, 3.451], [2.368, 2.946, 2.051], [3.626, 3.544, 7.4], [2.3, 7.386, 5.522], [3.516, 7.373, 0.401], [4.469, 5.939, 6.066], [2.597, 6.611, 8.014], [1.165, 2.779, 6.902], [0.195, 4.949, 8.254], [7.343, 8.448, 6.762], [5.232, 4.163, 3.719], [7.069, 1.077, 7.922], [5.836, 9.793, 1.201], [4.83, 2.01, 0.585], [2.039, 4.969, 5.844], [0.405, 8.923, 5.846], [9.123, 8.948, 0.8], [3.161, 2.809, 4.897], [1.385, 6.109, 1.184], [5.701, 0.595, 5.625], [9.744, 3.707, 1.235], [9.161, 2.74, 8.356], [9.414, 6.684, 3.433], [2.821, 9.738, 4.666], [3.533, 5.908, 2.768], [4.919, 8.511, 3.356], [7.007, 7.546, 1.653], [6.513, 3.949, 1.411], [6.77, 6.914, 4.413]], "Si": [[2.703, 6.827, 1.73], [0.553, 3.364, 8.323], [6.338, 8.825, 2.406], [2.518, 3.417, 6.232], [6.199, 2.922, 0.218], [6.62, 7.564, 7.925], [2.944, 6.188, 6.473], [6.646, 3.726, 3.014], [8.125, 7.687, 0.449], [3.39, 9.248, 3.243], [4.479, 0.449, 0.91], [0.1, 9.578, 9.972], [8.282, 1.485, 8.888], [2.026, 9.002, 5.886], [6.888, 1.466, 6.339], [8.156, 6.093, 4.323]], "Ta": [[3.334, 8.348, 8.88], [0.73, 2.303, 1.539]]}}, "structure_relaxed_by_dft": {"cubic_cell_side_angstrom": 10.155, "positions_angstrom": {"Mg": [[6.43, 8.942, 5.125], [3.284, 4.032, 3.289], [8.552, 5.147, 7.466], [5.035, 6.152, 4.101], [0.711, 6.371, 9.529], [5.463, 4.477, 7.275], [5.098, 2.322, 4.76], [8.976, 9.617, 6.784], [8.39, 1.051, 3.716], [3.568, 3.048, 9.278], [0.351, 6.947, 5.06], [9.701, 5.486, 1.851]], "O": [[1.088, 8.421, 9.364], [3.624, 0.401, 2.296], [3.702, 9.974, 9.809], [0.836, 0.643, 0.488], [6.804, 5.965, 7.743], [8.951, 5.889, 5.741], [8.312, 0.972, 5.711], [7.504, 1.905, 0.085], [2.686, 9.32, 7.285], [2.379, 8.222, 2.554], [5.596, 3.666, 9.105], [5.022, 7.977, 8.142], [8.984, 6.363, 0.23], [7.868, 4.677, 3.506], [10.112, 1.556, 3.011], [7.33, 8.08, 9.289], [9.281, 0.131, 8.765], [6.793, 2.178, 3.421], [1.596, 2.979, 9.492], [6.429, 3.034, 6.22], [7.355, 9.523, 3.467], [2.383, 3.025, 2.008], [3.595, 3.633, 7.415], [2.313, 7.388, 5.478], [3.468, 7.31, 0.357], [4.471, 5.928, 6.017], [2.627, 6.612, 7.967], [1.157, 2.786, 6.892], [0.181, 4.943, 8.258], [7.338, 8.459, 6.778], [5.253, 4.168, 3.721], [7.056, 1.082, 7.915], [5.856, 9.817, 1.223], [4.818, 1.993, 0.548], [1.993, 4.99, 5.826], [0.398, 8.896, 5.859], [9.132, 8.916, 0.804], [3.173, 2.84, 4.918], [1.355, 6.091, 1.225], [5.701, 0.612, 5.627], [9.749, 3.673, 1.24], [9.174, 2.719, 8.38], [9.434, 6.667, 3.438], [2.802, 9.748, 4.661], [3.526, 5.929, 2.785], [4.933, 8.54, 3.372], [7.001, 7.563, 1.678], [6.5, 3.922, 1.411], [6.795, 6.916, 4.435]], "Si": [[2.683, 6.818, 1.729], [0.56, 3.359, 8.326], [6.366, 8.856, 2.426], [2.498, 3.444, 6.24], [6.202, 2.907, 0.204], [6.623, 7.566, 7.933], [2.948, 6.18, 6.427], [6.655, 3.711, 3.014], [8.113, 7.673, 0.473], [3.395, 9.26, 3.238], [4.486, 0.444, 0.917], [0.1, 9.566, 9.978], [8.274, 1.466, 8.884], [2.015, 8.987, 5.872], [6.887, 1.476, 6.335], [8.172, 6.083, 4.312]], "Ta": [[3.313, 8.321, 8.864], [0.758, 2.308, 1.545]]}}, "run_times": ["a learned potential's quench at 7 K/ps in LAMMPS, 4 melts to a run, 4 runs (400 to 402 atoms): 4,869 to 4,995 s each on 4 vCPUs (AMD EPYC).", "a learned potential's quench of 6 small cells in LAMMPS (79 atoms): 260 s on 4 vCPUs (Intel Xeon).", "r²SCAN relaxation, 6 runs (79 to 83 atoms): 21 to 99 s each on 16 vCPUs (AMD EPYC, Intel Xeon).", "r²SCAN single point, 6 runs (79 to 83 atoms): 5 to 10 s each on 16 vCPUs (AMD EPYC, Intel Xeon).", "HSE06 single point, 6 runs (79 to 83 atoms): 15 to 30 s each on 16 vCPUs (AMD EPYC)."]}